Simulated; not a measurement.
{"series": "Single impacts of Cl on a free sheet of graphene, along the normal, aimed at point 1 of an evenly scattered sequence", "what_changes": "the impact's energy", "about": "These values are gathered from the members' own records, and the series may have further members that aren't given here. A pair of members is compared in the methods that have both. The methods disagree on it if two put it in opposite orders, each by more than any stated margin, and it's otherwise too close to tell if one is within that margin. Signs are counted likewise. A percentage is null where the mean size is within the margin. Agreement between methods doesn't show that they're right.", "quantities": [{"quantity": "the projectile's greatest depth beneath the host's highest atom, in Å", "methods_and_checks": ["Each value is from one trajectory of a neutral atom into a slab at rest, by Born–Oppenheimer dynamics in VASP in the functional that is named. It hasn't been checked against measurements."], "members": [{"member": "5 eV", "note": "Its own record lists a doubt.", "r²SCAN": -1.5}, {"member": "25 eV", "r²SCAN": -0.49}]}, {"quantity": "the greatest kinetic energy of any of the slab's atoms, in eV", "methods_and_checks": ["Each value is from one trajectory of a neutral atom into a slab at rest, by Born–Oppenheimer dynamics in VASP in the functional that is named. It hasn't been checked against measurements."], "members": [{"member": "5 eV", "note": "Its own record lists a doubt.", "r²SCAN": 0.44}, {"member": "25 eV", "r²SCAN": 2.42}]}, {"quantity": "the potential energy at the step with the greatest force on the projectile, in eV", "methods_and_checks": ["Single points in VASP on structures from one r²SCAN trajectory for each member, counted from the slab at rest and the projectile far away. All the methods share those structures, and what an impact leaves is partly chance, so their agreement doesn't make a jump between members a trend. No such energy has been checked against a measurement."], "members": [{"member": "5 eV", "note": "Its own record lists a doubt.", "r²SCAN": 3.12, "r²SCAN+rVV10": 2.96, "PBEsol": 2.39, "RPBE": 3.33}, {"member": "25 eV", "r²SCAN": 13.77, "r²SCAN+rVV10": 13.61, "PBEsol": 12.44, "RPBE": 13.96}], "agreement": {"margin": 0.2, "all methods": {"on_each_member's_sign": {"agree": 2, "disagree": 0}, "on_each_pair's_order": {"agree": 1, "disagree": 0}}, "r²SCAN+rVV10 against r²SCAN": {"on_each_member's_sign": {"agree": 2, "disagree": 0}, "on_each_pair's_order": {"agree": 1, "disagree": 0}, "mean_difference": -0.16, "mean_absolute_difference_as_percent_of_the_mean_size": 1.9, "mean_absolute_difference_in_changes_between_members_as_percent_of_their_mean_size": 0.0}, "PBEsol against r²SCAN": {"on_each_member's_sign": {"agree": 2, "disagree": 0}, "on_each_pair's_order": {"agree": 1, "disagree": 0}, "mean_difference": -1.03, "mean_absolute_difference_as_percent_of_the_mean_size": 12.2, "mean_absolute_difference_in_changes_between_members_as_percent_of_their_mean_size": 5.6}, "RPBE against r²SCAN": {"on_each_member's_sign": {"agree": 2, "disagree": 0}, "on_each_pair's_order": {"agree": 1, "disagree": 0}, "mean_difference": 0.2, "mean_absolute_difference_as_percent_of_the_mean_size": 2.4, "mean_absolute_difference_in_changes_between_members_as_percent_of_their_mean_size": 0.2}}}]}